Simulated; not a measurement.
{"series": "Thermal ALD from Ni(PF3)4 and AlH3(N(CH3)3)", "what_changes": "the film or its face", "about": "These values are gathered from the members' own records, and the series may have further members that aren't given here. A pair of members is compared in the methods that have both. The methods disagree on it if two put it in opposite orders, each by more than any stated margin, and it's otherwise too close to tell if one is within that margin. Signs are counted likewise. A percentage is null where the mean size is within the margin. Agreement between methods doesn't show that they're right.", "quantities": [{"quantity": "the width of the film's window of self-limited growth up to 400 °C, in K (25 for each temperature in it)", "methods_and_checks": ["Our own mean-field simulations of thermal ALD on one face of the film, every 25 °C from 50 to 650 °C, with rate constants from plane-wave DFT: rev-vdW-DF2's structures and vibrations, and each functional's single points. Doses are 10 Pa of the precursor for 2 s and 100 Pa of each co-reactant for 10 s. optB88-vdW is close kin to rev-vdW-DF2, and RPBE has no dispersion, which can give a molecule a false barrier to landing. The model has only the film's own surface and buries free carbon only where a quantity says so, so it can miss the decomposition that ends a real window. It assumes that by-products never return, so that an uphill cycle can run, that a dose of Si or B limits itself, and that just one layer of a compound film can react in a cycle, and mixes freely. It also assumes that H and a co-reactant's own species don't crowd the precursor's, though in DFT's layers they do. Many windows rest on that, so a note gives rev-vdW-DF2's value with shared crowding where it differs. Each cycle has its own list of steps, whose choice can change a carbon-bearing precursor's growth hundreds of times, and decide whether there is any. A full layer can jam, since a step's products need their whole size in it, which can give a false lack of growth. Growth can be very sensitive to those sizes: making one residue 7% smaller cut one cycle's a hundredfold, and giving fragments that differ only in H their own sizes, in place of one, moved some onsets by over 200 K, in several functionals alike. Growth counts as the film's where it's near its composition, the precursor doesn't go on depositing with its residues, and no one foreign solid stays favoured, with over one atom a nm² of its foreign elements on the face, through all the doses (in unlimited growth, the precursor's) of the last cycle, or of most of the last ones where they swing. One usually is after some dose, so a real film may be impure. Growth doesn't count as self-limited where a longer dose of the precursor, or of a co-reactant with Al or Zn, was found to raise the deposit steeply, to several layers. All four functionals put every checked deposition from a halide, a carbonyl or RuO4 too far uphill, by about half of its enthalpy's mean size, so a lack of growth, or etching, may be false even where they agree. This model missed our pass mark against published processes (70% of each outcome right, and temperatures within 50 K, better than guessing their median and 75% in order). So did an earlier version, whose cases guided its changes. It ran at its own doses, on flat faces, and is fitted to no case, but wasn't built blind to any. Growth counted, self-limited or not, at any temperature that the paper tried, unless one foreign solid stayed favoured. The figures are rev-vdW-DF2's. Its new cases are too few for a pass. Of 6 processes that grew the metal, it grew it in 3, but all of those are just old cases with one more dose. In 6 that grew an oxide or a nitride, it grew no metal, but nothing else either. For 7 precursors, its temperatures of decomposition were a mean 219 K from the published ones (42% of the absolute temperature; +162 K with its sign), or 120 K (23%; +40 K) if their carbon can become graphite, against 85 K for guessing their median. Many of the published ones are only upper bounds, and one is disputed. On the old cases, which are no test of the changes, it grew the metal in 19 of the 24 that did (RPBE in 4, and rev-vdW-DF2 in 2 if every adsorbate crowds every other), and wrongly in 3 of the 11 that didn't. It was off by 78 K (16%; +58 K) in 18 lowest reported temperatures of growth, against 47 K for guessing, and by 267 K (50%; +255 K) in 8 of decomposition, or 126 K (24%; +37 K) with graphite, against 86 K. Temperatures outside 50 to 650 °C count as those ends, and without graphite 9 of the 15 precursors didn't decompose below 650 °C. Most of the processes that grew the metal burn the ligands of Ru, Rh or Ir, and none confirms the model's growth from a chloride, or of a silicide or an aluminide. The model also missed our pass mark on published processes for Co, Cu, Ni, Pt, W and four nitrides, with no silicide or aluminide among them. They were listed beforehand, but the model was then changed after runs on closely related cycles, and a few weren't calculated. In rev-vdW-DF2 it grew the metal in 13 of 15 that did (7 if every adsorbate crowds every other, and 4 in RPBE), though two of those were only a Cu precursor's own decomposition. The count stayed at 13 until more of nitrogen's steps were added, which made it 14, but that came after these results had been seen, so the gain is no test. It grew the metal in just 2 of 12 more that had been set aside as poorer tests. It grew a conducting nitride in 2 of 10 that did, and only from 450 °C. Of 28 that gave an oxide, another nitride or nothing, it wrongly grew the conductor in 11 (4 with that crowding), and nothing in 14. With O₂ or O₃ as the only co-reactant, all 12 processes of Co, Cu, Ni and W really gave oxides, but it gave the metal in 7. It was off by a mean 122 K (23% of the absolute temperature; +89 K with its sign) in 11 lowest reported temperatures of growth, most of all on the nitrides, against 79 K for guessing their median. In 11 temperatures of decomposition, many only bounds and none on Cu or Ni, it was off by 264 K (51%; +264 K), or 135 K (26%; +84 K) with graphite, against 66 K. Those figures count as 650 °C the 2 that didn't grow below that, and the 7 that didn't decompose (1 with graphite)."], "members": [{"member": "NiAl(110)", "note": "In rev-vdW-DF2 the equations couldn't be integrated at some temperatures up to 400 °C, which count as giving no growth.", "rev-vdW-DF2": 0.0, "r²SCAN+rVV10": 0.0, "optB88-vdW": 0.0, "RPBE": 0.0}, {"member": "Ni₂Al₃(10-11)", "note": "In RPBE the equations couldn't be integrated at some temperatures up to 400 °C, which count as giving no growth.", "rev-vdW-DF2": 0.0, "r²SCAN+rVV10": 0.0, "optB88-vdW": 0.0, "RPBE": 0.0}], "agreement": {"margin": 25.0, "all methods but RPBE": {"on_each_member's_sign": {"agree": 0, "disagree": 0, "too_close_to_tell": 2}, "on_each_pair's_order": {"agree": 0, "disagree": 0, "too_close_to_tell": 1}}, "all methods": {"on_each_member's_sign": {"agree": 0, "disagree": 0, "too_close_to_tell": 2}, "on_each_pair's_order": {"agree": 0, "disagree": 0, "too_close_to_tell": 1}}, "r²SCAN+rVV10 against rev-vdW-DF2": {"on_each_member's_sign": {"agree": 0, "disagree": 0, "too_close_to_tell": 2}, "on_each_pair's_order": {"agree": 0, "disagree": 0, "too_close_to_tell": 1}, "mean_difference": 0.0, "mean_absolute_difference_as_percent_of_the_mean_size": null, "mean_absolute_difference_in_changes_between_members_as_percent_of_their_mean_size": null}, "optB88-vdW against rev-vdW-DF2": {"on_each_member's_sign": {"agree": 0, "disagree": 0, "too_close_to_tell": 2}, "on_each_pair's_order": {"agree": 0, "disagree": 0, "too_close_to_tell": 1}, "mean_difference": 0.0, "mean_absolute_difference_as_percent_of_the_mean_size": null, "mean_absolute_difference_in_changes_between_members_as_percent_of_their_mean_size": null}, "RPBE against rev-vdW-DF2": {"on_each_member's_sign": {"agree": 0, "disagree": 0, "too_close_to_tell": 2}, "on_each_pair's_order": {"agree": 0, "disagree": 0, "too_close_to_tell": 1}, "mean_difference": 0.0, "mean_absolute_difference_as_percent_of_the_mean_size": null, "mean_absolute_difference_in_changes_between_members_as_percent_of_their_mean_size": null}}}]}